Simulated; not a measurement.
{"material": "Pnma YScO₃(100) on Pm-3m LaAlO₃(110)", "family": "junctions of semiconductors and insulators", "design": {"substrate": "LaAlO3 Pm-3m", "film": "YScO3", "fit": 1}, "method": "One abrupt interface between two stoichiometric slabs in vacuum, at 0 K, with the film strained to the substrate. Indices are on the axes of each space group's standard setting. Each crystal was relaxed beforehand in r²SCAN+rVV10 in VASP. The learned potential PET-MAD ranked its faces and endings, and with D3 chose the arrangement, and but for magnetic metals and some other magnets set the film's thinning and inner displacements and each slab's far face, which DFT holds as they are. r²SCAN+rVV10 in our DFT code (PAW, 480 eV, dipole correction) relaxed up to 6 Å on each side of the interface, and the same atoms of each slab alone, for up to three pairs of endings. The values are those of the pair with the highest work of separation less the cost of its two cuts, which is the potential's less what the bare slabs gain in DFT. Band edges are those of the unstrained bulk crystals in HSE06, plus any spin–orbit shift from r²SCAN in VASP, lined up by the atoms' potentials in each slab's middle, and followed to the interface along any field there.", "check_against_measurements": {"summary": "The valence offsets were compared with published measurements on 103 pairs, whatever face was measured, and the conduction offsets on 40, many of them derived from measured gaps. They were 0.91 and 0.93 eV off (root mean square). Half of the valence offsets were within 0.38 eV, but 19 missed by over 1 eV, and the worst by 3.9 eV. Sorted afterwards, those with a face that is said to be made neutral by a partly filled plane, or with a warning of a field, did no better than predicting no change, and those with a gap of over 6 eV were about 1.2 eV off. The work and the dipole are unchecked. About a fifth of the library was added after this comparison: most of its magnets, ordered alloys and semimetals, every crystal of over 24 atoms, and those with Pr, Nd or a noble gas.", "properties": {"valence offset": {"bar": "missed, with a mean error in a change of 0.92 eV, against a bar of 0.35 and 1.76 for predicting no change", "least_change_taken_as_resolved": "0.95 eV"}, "conduction offset": {"bar": "missed, with a mean error in a change of 0.70 eV, against a bar of 0.35 and 1.42 for predicting no change", "least_change_taken_as_resolved": "0.95 eV"}}}, "warnings": ["Nothing tests how far the two crystals would react in time, or whether this interface could be grown. Other faces, endings or oxygen contents can give very different values."], "caution": "Some of these results are doubtful; see the notes after them.", "substrate": {"formula": "LaAlO3", "space_group": "Pm-3m", "lattice_lengths_A": [3.775, 3.775, 3.775], "face": "(110)", "cells_in_the_ending": 1, "outer_planes_before_relaxing": "O, LaAlO at 1.3 Å, O₂ at 2.7 Å (the cut goes through a plane of O₂, and leaves it partly filled, with O)", "on_the_relaxed_bare_face": "each element's outermost atom lies at a depth of 0.0 Å for O, 0.9 Å for La and 1.1 Å for Al", "hse06_gap_eV": 4.87, "r2scan_rvv10_gap_without_spin_orbit_coupling_eV": 4.0, "spin_orbit_coupling_included": true, "bare_ionisation_energy_eV": 7.39, "bare_electron_affinity_eV": 2.52}, "film": {"formula": "YScO3", "space_group": "Pnma", "lattice_lengths_A": [5.715, 7.888, 5.417], "face": "(100)", "cells_in_the_ending": 1, "outer_planes_before_relaxing": "O₂, YO at 0.8 Å, Sc₂ at 1.1 Å, YO at 1.4 Å", "on_the_relaxed_bare_face": "each element's outermost atom lies at a depth of 0.0 Å for O, 0.6 Å for Y and 0.9 Å for Sc", "note": "The lattice lengths are the unstrained crystal's, and the bare levels the strained film's.", "hse06_gap_eV": 6.3, "r2scan_rvv10_gap_without_spin_orbit_coupling_eV": 5.03, "spin_orbit_coupling_included": true, "bare_ionisation_energy_eV": 7.22, "bare_electron_affinity_eV": 0.91}, "fit": "1 cell of YScO₃(100) on 2 of LaAlO₃(110), with [001] along [1-10], in 40.3 Å² and 140 atoms; the film is strained by −1.5% and −4.3% in the plane and +2.2% along its normal", "values": {"valence_offset_eV": -0.3, "conduction_offset_eV": 1.13, "work_of_separation_J_per_m2": 3.23, "shortest_distance_across_A": 1.93, "interface_dipole_eV": -0.48, "alignment": "straddling (type I), with the lower conduction edge in LaAlO₃ and the higher valence edge in LaAlO₃"}, "standard_errors": {}, "definitions": {"valence_offset_eV": "The film's valence edge less the substrate's.", "conduction_offset_eV": "The film's conduction edge less the substrate's.", "work_of_separation_J_per_m2": "The energy to part the interface into two relaxed slabs, with the film still strained.", "shortest_distance_across_A": "The shortest distance between an atom of the substrate and one of the film.", "interface_dipole_eV": "How far joining raises the film's levels against the substrate's, from where a common vacuum level puts them."}, "search": ["the learned potential PET-MAD, with D3's dispersion, relaxed 32 placings, and has a work of separation of 3.44 J/m² for this one", "LaAlO₃ ends, before relaxing and in one cell of its face, in O, LaAlO at 1.3 Å, O₂ at 2.7 Å (the cut goes through a plane of O₂, and leaves it partly filled, with O)", "YScO₃ ends, before relaxing and in one cell of its face, in O₂, YO at 0.8 Å, Sc₂ at 1.1 Å, YO at 1.4 Å"], "other_endings": [], "bonding": "shortest distance across 1.93 Å (O–Al, the film's atom first); contacts within 1.17 times their covalent radii and 0.7 Å of both atoms' shortest: O–Al 5.0 per nm² at 1.93 Å, Sc–O 5.0 per nm² at 2.06 Å, Y–O 7.4 per nm² at 2.38–2.41 Å, O–La 2.5 per nm² at 2.55 Å", "structure": {"cell_A": [[0.0, 5.338, 0.0], [-7.55, 0.0, 0.0], [0.0, 0.0, 51.2]], "symbols": "O La Al O O O La Al O O O La Al O O O La Al O O O La Al O O O La Al O O O La Al O O O La Al O O O La Al O O O La Al O O O La Al O O O La Al O O O La Al O O O La Al O O O O Y O Sc Sc O Y O O O O Y O Sc Sc O Y O O O O Y O Sc Sc O Y O O O O Y O Sc Sc O Y O O O O Y O Sc Sc O Y O O O O Y O Sc Sc O Y O O O O Y O Sc Sc O Y O O", "substrate_atoms": 70, "positions_from_the_learned_potential_A": [[-1.89, 4.32, 6.54], [-3.77, 5.28, 7.5], [-1.89, 2.82, 7.61], [-3.77, 2.53, 7.44], [-1.89, 1.28, 8.74], [-1.89, 3.9, 9.06], [-3.78, 2.65, 10.25], [-1.89, 0.0, 10.22], [-3.77, 0.02, 10.22], [-1.89, 4.06, 11.63], [-1.89, 1.38, 11.51], [-3.77, 0.0, 12.9], [-1.89, 2.67, 12.9], [-3.77, 2.67, 12.9], [-1.89, 1.33, 14.23], [-1.89, 4.0, 14.23], [-3.77, 2.67, 15.57], [-1.89, 0.0, 15.57], [-3.77, 0.0, 15.57], [-1.89, 4.0, 16.9], [-1.89, 1.33, 16.9], [-3.77, 0.0, 18.23], [-1.89, 2.67, 18.23], [-3.77, 2.67, 18.23], [-1.94, 1.36, 19.6], [-1.84, 4.03, 19.53], [-3.78, 2.67, 20.93], [-1.91, 5.33, 20.89], [-3.78, 5.21, 20.89], [-1.73, 3.92, 22.15], [-2.03, 1.27, 22.33], [-3.78, 0.03, 23.64], [-1.93, 2.7, 23.6], [-3.78, 2.96, 23.46], [-1.52, 4.12, 24.75], [-5.66, 4.32, 6.54], [-7.55, 5.28, 7.5], [-5.66, 2.82, 7.61], [-7.55, 2.53, 7.44], [-5.66, 1.28, 8.74], [-5.66, 3.9, 9.06], [-0.0, 2.65, 10.25], [-5.66, 0.0, 10.22], [-7.55, 0.02, 10.22], [-5.66, 4.06, 11.63], [-5.66, 1.38, 11.51], [0.0, 0.0, 12.9], [-5.66, 2.67, 12.9], [0.0, 2.67, 12.9], [-5.66, 1.33, 14.23], [-5.66, 4.0, 14.23], [0.0, 2.67, 15.57], [-5.66, 0.0, 15.57], [0.0, 0.0, 15.57], [-5.66, 4.0, 16.9], [-5.66, 1.33, 16.9], [0.0, 0.0, 18.23], [-5.66, 2.67, 18.23], [0.0, 2.67, 18.23], [-5.61, 1.36, 19.6], [-5.71, 4.03, 19.53], [-0.0, 2.67, 20.87], [-5.64, 5.33, 20.89], [-7.55, 0.14, 20.88], [-5.81, 3.92, 22.15], [-5.52, 1.27, 22.33], [-7.55, 5.31, 23.4], [-5.62, 2.7, 23.6], [-7.55, 2.36, 23.61], [-6.04, 4.12, 24.75], [-5.82, 3.34, 44.66], [-1.74, 3.34, 44.66], [-3.78, 2.68, 44.03], [-0.0, 0.56, 44.3], [-1.77, 5.13, 43.77], [-5.79, 5.13, 43.77], [-3.78, 4.81, 43.65], [-0.0, 2.56, 43.55], [-5.18, 1.53, 42.66], [-2.38, 1.53, 42.65], [-6.13, 4.3, 41.99], [-1.42, 4.3, 41.99], [-3.78, 0.07, 41.35], [-0.0, 1.88, 41.29], [-1.88, 2.58, 40.92], [-5.68, 2.58, 40.92], [-3.78, 3.3, 40.64], [-0.0, 5.18, 40.49], [-5.18, 0.93, 39.79], [-2.38, 0.93, 39.79], [-6.15, 3.6, 39.11], [-1.42, 3.59, 39.11], [-3.77, 2.52, 38.42], [-0.0, 0.64, 38.35], [-1.89, 5.28, 38.01], [-5.67, 5.28, 38.01], [-3.78, 4.58, 37.66], [-0.01, 2.7, 37.59], [-5.18, 1.63, 36.9], [-2.36, 1.63, 36.9], [-6.14, 4.3, 36.19], [-1.4, 4.3, 36.2], [-3.78, 0.03, 35.5], [-0.0, 1.91, 35.43], [-1.89, 2.61, 35.08], [-5.66, 2.61, 35.08], [-3.78, 3.31, 34.74], [-7.55, 5.19, 34.67], [-5.19, 0.92, 33.98], [-2.38, 0.92, 33.98], [-6.15, 3.6, 33.27], [-1.42, 3.59, 33.27], [-3.77, 2.52, 32.58], [-0.0, 0.64, 32.51], [-1.89, 5.28, 32.17], [-5.67, 5.28, 32.17], [-3.78, 4.58, 31.82], [-0.01, 2.7, 31.75], [-5.18, 1.63, 31.06], [-2.36, 1.63, 31.06], [-6.14, 4.31, 30.36], [-1.41, 4.3, 30.36], [-3.78, 0.03, 29.66], [-0.0, 1.91, 29.59], [-1.9, 2.62, 29.26], [-5.65, 2.62, 29.26], [-3.78, 3.32, 28.86], [-0.0, 5.19, 28.86], [-5.18, 0.95, 28.15], [-2.38, 0.95, 28.15], [-6.17, 3.61, 27.5], [-1.39, 3.6, 27.5], [-3.77, 2.54, 26.67], [-0.0, 0.6, 26.63], [-1.91, 5.27, 26.4], [-5.64, 5.27, 26.41], [-3.78, 4.63, 26.08], [-0.0, 2.71, 25.96], [-5.34, 1.59, 25.15], [-2.21, 1.59, 25.16]], "relaxed_positions_A": [[-1.89, 4.32, 6.54], [-3.77, 5.28, 7.5], [-1.89, 2.82, 7.61], [-3.77, 2.53, 7.44], [-1.89, 1.28, 8.74], [-1.89, 3.9, 9.06], [-3.78, 2.65, 10.25], [-1.89, 0.0, 10.22], [-3.77, 0.02, 10.22], [-1.89, 4.06, 11.63], [-1.89, 1.38, 11.51], [-3.77, 0.0, 12.9], [-1.89, 2.67, 12.9], [-3.77, 2.67, 12.9], [-1.89, 1.33, 14.23], [-1.89, 4.0, 14.23], [-3.77, 2.67, 15.57], [-1.89, 0.0, 15.57], [-3.77, 0.0, 15.57], [-1.89, 4.0, 16.9], [-1.89, 1.33, 16.9], [-3.77, 0.0, 18.23], [-1.89, 2.67, 18.23], [-3.77, 2.67, 18.23], [-1.94, 1.36, 19.61], [-1.84, 4.04, 19.53], [-3.78, 2.67, 20.94], [-1.91, 5.33, 20.91], [-3.77, 5.21, 20.91], [-1.73, 3.92, 22.16], [-2.04, 1.27, 22.35], [-3.78, 0.03, 23.67], [-1.93, 2.7, 23.62], [-3.78, 2.96, 23.48], [-1.52, 4.12, 24.77], [-5.66, 4.32, 6.54], [-7.55, 5.28, 7.5], [-5.66, 2.82, 7.61], [-7.55, 2.53, 7.44], [-5.66, 1.28, 8.74], [-5.66, 3.9, 9.06], [-0.0, 2.65, 10.25], [-5.66, 0.0, 10.22], [-7.55, 0.02, 10.22], [-5.66, 4.06, 11.63], [-5.66, 1.38, 11.51], [0.0, 0.0, 12.9], [-5.66, 2.67, 12.9], [0.0, 2.67, 12.9], [-5.66, 1.33, 14.23], [-5.66, 4.0, 14.23], [0.0, 2.67, 15.57], [-5.66, 0.0, 15.57], [0.0, 0.0, 15.57], [-5.66, 4.0, 16.9], [-5.66, 1.33, 16.9], [0.0, 0.0, 18.23], [-5.66, 2.67, 18.23], [0.0, 2.67, 18.23], [-5.61, 1.36, 19.61], [-5.71, 4.04, 19.53], [-0.0, 2.67, 20.88], [-5.64, 5.33, 20.91], [-7.55, 0.14, 20.89], [-5.82, 3.92, 22.16], [-5.51, 1.27, 22.35], [-7.55, 5.32, 23.42], [-5.62, 2.7, 23.62], [-7.55, 2.36, 23.63], [-6.03, 4.12, 24.77], [-5.82, 3.34, 44.71], [-1.74, 3.34, 44.7], [-3.78, 2.69, 44.07], [-0.0, 0.57, 44.34], [-1.77, 5.13, 43.81], [-5.79, 5.13, 43.82], [-3.78, 4.82, 43.69], [-0.0, 2.56, 43.59], [-5.18, 1.54, 42.7], [-2.38, 1.54, 42.69], [-6.13, 4.3, 42.03], [-1.42, 4.3, 42.03], [-3.78, 0.07, 41.39], [-0.0, 1.88, 41.33], [-1.87, 2.58, 40.96], [-5.68, 2.58, 40.96], [-3.78, 3.3, 40.68], [-0.0, 5.18, 40.53], [-5.18, 0.93, 39.83], [-2.38, 0.93, 39.83], [-6.15, 3.6, 39.15], [-1.41, 3.6, 39.15], [-3.77, 2.53, 38.46], [-0.0, 0.65, 38.39], [-1.89, 5.28, 38.05], [-5.66, 5.29, 38.05], [-3.78, 4.58, 37.7], [-0.01, 2.7, 37.63], [-5.17, 1.63, 36.94], [-2.36, 1.63, 36.94], [-6.14, 4.3, 36.23], [-1.4, 4.3, 36.24], [-3.78, 0.03, 35.54], [-0.0, 1.91, 35.47], [-1.89, 2.61, 35.12], [-5.66, 2.61, 35.13], [-3.77, 3.32, 34.78], [-7.55, 5.19, 34.71], [-5.19, 0.93, 34.02], [-2.38, 0.93, 34.02], [-6.15, 3.6, 33.31], [-1.41, 3.6, 33.31], [-3.77, 2.53, 32.62], [-0.0, 0.65, 32.55], [-1.89, 5.28, 32.21], [-5.66, 5.29, 32.21], [-3.78, 4.58, 31.86], [-0.01, 2.7, 31.79], [-5.17, 1.63, 31.1], [-2.36, 1.63, 31.1], [-6.14, 4.31, 30.4], [-1.42, 4.31, 30.4], [-3.78, 0.03, 29.7], [-0.0, 1.91, 29.63], [-1.9, 2.62, 29.29], [-5.65, 2.62, 29.29], [-3.78, 3.32, 28.89], [-0.0, 5.19, 28.89], [-5.18, 0.95, 28.19], [-2.37, 0.95, 28.19], [-6.16, 3.6, 27.53], [-1.39, 3.6, 27.53], [-3.77, 2.54, 26.7], [-0.0, 0.61, 26.66], [-1.91, 5.27, 26.44], [-5.64, 5.27, 26.44], [-3.78, 4.64, 26.12], [-0.0, 2.71, 25.98], [-5.34, 1.59, 25.18], [-2.21, 1.59, 25.18]], "largest_force_eV_per_A": 0.065}, "notes_on_the_results": {"warnings": ["LaAlO₃'s bare levels, and so the dipole, are those of its partly filled plane, and may be far from a real surface's. So may the line-up, where the crystals hardly bond.", "In the slab of YScO₃, the elements' potentials have shifted from the bulk's by amounts that differ by 0.34 eV, and their mean places its edges."]}, "run_times": ["structure search with the learned potential PET-MAD and D3 (140 atoms): 279 s on 16 vCPUs (AMD EPYC).", "r²SCAN+rVV10 potentials and edges of a bulk crystal in our DFT code, 2 runs (5 to 20 atoms): 4 to 13 s each on 16 vCPUs (AMD EPYC).", "HSE06 band edges of a bulk crystal in our DFT code (5 atoms): 5 s on 16 vCPUs (AMD EPYC).", "HSE06 band edges of a bulk crystal in our DFT code (20 atoms): 14 s on 60 vCPUs (AMD EPYC).", "r²SCAN+rVV10 relaxation of a slab in our DFT code, 3 runs (70 to 140 atoms): 63 to 249 s each on 16 vCPUs (AMD EPYC).", "r²SCAN+rVV10 single point of a slab in our DFT code, 3 runs (70 to 140 atoms): 38 to 116 s each on 16 vCPUs (AMD EPYC)."]}